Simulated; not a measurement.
{"formula": "Y7PtBr12", "space_group": "R-3", "property": "magnetic ground state among collinear orders", "method": {"name": "r²SCAN+rVV10", "program": "dft", "known_error": "On insulators without a U in our tests, it told rightly whether a magnet has a net moment or is an antiferromagnet in 124 of 135, missed measured ordered moments by 0.4 μB on average, and gave an order to 9 of 22 that really have none. Its competing phases and elements may have used any of our builds. Put on one zero, their energies agreed within 0.13 meV per atom in nine of ten, but about one magnetic run in fifty ended in another state."}, "notes": ["The moments are spins alone, and a site's is that within a sphere whose radius is about 0.4 of its atom's shortest bond.", "A label such as Y1 counts that element's sites, in the structure's order.", "The values with spin–orbit coupling rest on a further run, with no atom moved and the spins started along c. All the others leave it out."], "caution": "Some of these results are doubtful; see the notes after them.", "structure": {"cell": {"a": 14.623, "c": 9.899}, "sites": [["Y", "3a", 0, 0, 0], ["Y", "18f", 0.0453, 0.167, 0.3427], ["Pt", "3b", 0, 0, 0.5], ["Br", "18f", 0.021, 0.5872, 0.1609], ["Br", "18f", 0.0507, 0.1843, 0.8443]], "relaxed_in": "r²SCAN+rVV10", "starting_structure": "a guess, made by putting other elements into a known structure and scaling its cell"}, "values": {"magnetic_order": "ferromagnetic", "kind_of_order_is_decided_in_this_method": false, "net_moment_μB_per_formula_unit": 1.0, "magnetisation_T": 0.019, "site_moments_μB": {"Y1": 0.29}, "with_spin_orbit": {"sizes_of_spin_moments_μB": {"Y": {"from": 0.02, "to": 0.29}}, "net_spin_moment_μB_per_formula_unit": 0.99}, "without_it_on_the_same_k_points": {"sizes_of_spin_moments_μB": {"Y": {"from": 0.02, "to": 0.29}}, "net_spin_moment_μB_per_formula_unit": 1.0}, "list_of_orders": [{"order": "spins opposed in 2/3 of the Y1–Y1 pairs at 9.06 Å", "energy_meV_per_magnetic_atom": -0.2}, {"order": "parallel spins", "energy_meV_per_magnetic_atom": 0}, {"order": "spins opposed in 1/3 of the Y1–Y1 pairs at 9.06 Å", "energy_meV_per_magnetic_atom": 0.1}, {"order": "spins opposed in all of the Y1–Y1 pairs at 9.06 Å", "energy_meV_per_magnetic_atom": 0.4}]}, "ground_state": {"method": "r²SCAN+rVV10", "program": "dft", "energy_above_hull_meV_per_atom": 14}, "notes_on_the_results": {"notes": ["By their coarse meshes of k-points, the list's energies can be several meV off.", "The magnetic order is undecided, since the lowest states are too close to rank with confidence. One of them has opposed spins and no net moment, and the values are for another.", "No state is clearly lower than this one, of those found from five collinear starts. The list's distances and energies, per magnetic atom, are from rougher runs with fewer k-points, on the structure relaxed from parallel spins. With the full k-points, and relaxed only where that promised a gain, the best other state lies 0.2 meV per magnetic atom lower. That is so slight that parallel spins are shown by convention. Most of the moment lies outside the spheres of the atoms that count as magnetic, so these energies aren't couplings between those atoms' spins. The list leaves out the state without moments, which lies at +114. The atoms that count as magnetic here are 1/7 of the Y.", "In r²SCAN+rVV10, a gap as narrow as this crystal's is often half the real one, or less."]}}